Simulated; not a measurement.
{"material": "Au", "structure_type": "fcc", "space_group": "Fm-3m (225)", "method": "Plane-wave PAW DFT, on a perfect, fully ordered crystal. r²SCAN, PBEsol and RPBE each relaxed it at 0 K within its space group, and searched its primitive cell for a lower electronic or magnetic state. Each keeps its own lattice. The main method is r²SCAN, whose lattice and moments any further method takes, with no such search. Spin–orbit coupling is left out unless it's named. The values are thermal means at 295 K over the interpolated bands' Fermi surface, of both spins. ρλ is the resistivity times the mean free path if every state has the same path, and at equal specularity and reflection a lower one usually means that walls and grain boundaries cost less. Its mean is that of the mean conductivity. The ballistic conductance is per area of the named plane. Sheets are counted in the double-zone scheme where the space group sticks bands together. These values have no lab check of their own.", "conventional_cell_by_method": {"r²SCAN": {"a_A": 4.1245}, "PBEsol": {"a_A": 4.0826}, "RPBE": {"a_A": 4.1981}}, "primitive_cell_in_r²SCAN": {"vectors_A": [[0.0, 2.0622, 2.0622], [2.0622, 0.0, 2.0622], [2.0622, 2.0622, 0.0]], "fractional_sites": [["Au", 0.0, 0.0, 0.0]]}, "by_method": {"r²SCAN": {"rho_lambda_1e-16_ohm_m2": 8.52, "ballistic_conductance_1e15_S_m2": {"(001)": 0.867, "(110)": 0.903, "(111)": 0.844, "mean over all planes": 0.88}, "area_of_both_spins_per_A2": 35.9, "mean_speed_1e5_m_s": 14.5, "states_per_eV_and_atom": 0.269}, "PBEsol": {"rho_lambda_1e-16_ohm_m2": 8.37, "ballistic_conductance_1e15_S_m2": {"(001)": 0.881, "(110)": 0.917, "(111)": 0.854, "mean over all planes": 0.896}, "area_of_both_spins_per_A2": 36.5, "mean_speed_1e5_m_s": 13.6, "states_per_eV_and_atom": 0.284}, "RPBE": {"rho_lambda_1e-16_ohm_m2": 8.82, "ballistic_conductance_1e15_S_m2": {"(001)": 0.838, "(110)": 0.872, "(111)": 0.817, "mean over all planes": 0.85}, "area_of_both_spins_per_A2": 34.7, "mean_speed_1e5_m_s": 13.5, "states_per_eV_and_atom": 0.296}, "r²SCAN with spin–orbit coupling": {"rho_lambda_1e-16_ohm_m2": 8.55, "ballistic_conductance_1e15_S_m2": {"(001)": 0.863, "(110)": 0.899, "(111)": 0.84, "mean over all planes": 0.877}, "area_of_both_spins_per_A2": 35.8, "mean_speed_1e5_m_s": 13.7, "states_per_eV_and_atom": 0.283}, "LAK": {"rho_lambda_1e-16_ohm_m2": 8.51, "ballistic_conductance_1e15_S_m2": {"(001)": 0.87, "(110)": 0.905, "(111)": 0.85, "mean over all planes": 0.882}, "area_of_both_spins_per_A2": 35.9, "mean_speed_1e5_m_s": 15.0, "states_per_eV_and_atom": 0.261}, "TASK": {"rho_lambda_1e-16_ohm_m2": 8.5, "ballistic_conductance_1e15_S_m2": {"(001)": 0.871, "(110)": 0.906, "(111)": 0.849, "mean over all planes": 0.883}, "area_of_both_spins_per_A2": 36.0, "mean_speed_1e5_m_s": 15.5, "states_per_eV_and_atom": 0.253}, "HSE06": {"rho_lambda_1e-16_ohm_m2": 8.57, "ballistic_conductance_1e15_S_m2": {"(001)": 0.857, "(110)": 0.899, "(111)": 0.844, "mean over all planes": 0.875}, "area_of_both_spins_per_A2": 35.7, "mean_speed_1e5_m_s": 16.6, "states_per_eV_and_atom": 0.234}}, "mean_rho_lambda": {"range_across_methods_as_percent_of_their_mean": 5.3, "over_copper's_in_the_same_functional": {"r²SCAN": 1.3, "PBEsol": 1.28, "RPBE": 1.27, "r²SCAN with spin–orbit coupling": 1.3, "LAK": 1.29, "TASK": 1.29, "HSE06": 1.3}}, "sheets_in_r²SCAN_at_0_K_with_at_least_1_percent_of_the_area": [{"copies": 1, "form": "open", "percent_of_the_area": 100.0, "mean_speed_1e5_m_s": 14.5}], "percent_of_the_projected_states_within_0.1_eV_of_the_Fermi_level_in_r²SCAN": {"Au s": 44, "Au p": 21, "Au d": 35}, "run_times": ["r²SCAN relaxation of the crystal, with a search for lower electronic states, in the DFT code (1 atoms): 16 s on 16 vCPUs (AMD EPYC).", "PBEsol relaxation of the crystal, with a search for lower electronic states, in the DFT code (1 atoms): 14 s on 32 vCPUs (AMD EPYC).", "RPBE relaxation of the crystal, with a search for lower electronic states, in the DFT code (1 atoms): 15 s on 32 vCPUs (AMD EPYC).", "r²SCAN Fermi surface, in the DFT code (1 atoms): 9 s on 16 vCPUs (AMD EPYC).", "PBEsol Fermi surface, in the DFT code (1 atoms): 5 s on 16 vCPUs (AMD EPYC).", "RPBE Fermi surface, in the DFT code (1 atoms): 5 s on 16 vCPUs (AMD EPYC).", "r²SCAN with spin–orbit coupling Fermi surface, in the DFT code (1 atoms): 10 s on 16 vCPUs (AMD EPYC).", "LAK Fermi surface, in the DFT code (1 atoms): 6 s on 16 vCPUs (AMD EPYC).", "TASK Fermi surface, in the DFT code (1 atoms): 7 s on 16 vCPUs (AMD EPYC).", "HSE06 Fermi surface, in the DFT code (1 atoms): 10 s on 16 vCPUs (AMD EPYC)."]}